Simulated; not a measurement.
{"formula": "GdBr3·6H2O", "space_group": "P2/c", "property": "orbital make-up of the electronic states", "method": {"name": "r²SCAN+rVV10, with Löwdin's projections of the states", "program": "our DFT code", "known_error": "In our tests on 61 crystals, our DFT code and VASP agreed within 0.05 eV on a centre and 1 point on a share nine times in ten, but another choice of orbitals often changes a share by 10 to 60% of itself, and typically moves a centre by 0.1 eV, or by 0.3 for an early metal's d and 0.7 for a metal's p."}, "notes": ["Our DFT code projects the states on free atoms' orbitals, made orthogonal by Löwdin's method, and our own script averages over energy, so counts and shares are approximate.", "A shell's centre is the mean energy of the middle 80% of its filled states, over all its element's atoms, and its marks are the means around their 10% and 90% points. Its count includes its share of the bonds, so a formally empty shell has one too.", "What a shell has below the lowest energy that is counted, as in the 2s bands of N, O and F, is left out, so its count can be short.", "r²SCAN puts Gd's filled 4f states about 3 eV too high, and its empty ones too low.", "Energies are from the valence-band top, and states are counted down to −12 eV. A shell may have gaps between its marks, so its centre is a mean and needn't be a level. Weight in a distant band can pull a mark far out, and the centre too.", "The shares of the highest filled and the lowest empty state are means over any states that are degenerate with them. Those within 0.3 eV can differ, since a flatter band nearby can outweigh that state.", "The rest of the states lies in shells that aren't named, such as most elements' outer s, or in no orbital, as between the atoms. Most metals' empty p shells aren't projected on, so their neighbours' counts and shares take in part of that weight.", "The d shell of Gd is wide enough to take in part of the neighbours' states, so its weight in the filled states can be too high.", "These states are calculated without spin–orbit coupling, which would split Br 4p and Gd 4f.", "The remaining notes are on the crystal's structure and ground state.", "In a crystal of molecules, the gap in r²SCAN+rVV10 was typically 35 to 45% narrower than by G₀W₀ in our tests.", "r²SCAN+rVV10 can choose the wrong magnetic order, or give one to a crystal that really has none."], "caution": "The crystal's structure or ground state is in some doubt; see the notes after the results.", "values": {"filled_shells": {"Gd 5d": {"electrons_per_atom": 1.2, "centre_eV": -3.16, "lower_mark_eV": -5.7, "upper_mark_eV": -0.6}, "Gd 4f": {"electrons_per_atom": 7.0, "centre_eV": -2.83, "lower_mark_eV": -3.0, "upper_mark_eV": -2.5}, "O 2p": {"electrons_per_atom": 5.0, "centre_eV": -4.21, "lower_mark_eV": -7.6, "upper_mark_eV": -1.4}, "H 1s": {"electrons_per_atom": 0.4, "centre_eV": -6.77, "lower_mark_eV": -7.8, "upper_mark_eV": -3.3}, "Br 4p": {"electrons_per_atom": 5.6, "centre_eV": -0.5, "lower_mark_eV": -1.5, "upper_mark_eV": -0.1}}, "shares_within_0.3_eV_of_the_valence_band_top_percent": {"Br 4p": 89, "O 2p": 9, "H 1s": 1, "the rest": 1}, "shares_within_0.3_eV_of_the_conduction_band_bottom_percent": {"Gd 4f": 98, "the rest": 1}, "shares_of_the_highest_filled_state_percent": {"Br 4p": 89, "O 2p": 10, "H 1s": 1}, "shares_of_the_lowest_empty_state_percent": {"Gd 4f": 98, "the rest": 1}, "other_spins_edge_below_the_valence_band_top_eV": 0.01, "other_spins_edge_above_the_conduction_band_bottom_eV": 0.97, "top_and_bottom_have_opposite_spins": true}, "structure": {"cell": {"a": 8.035, "b": 6.646, "c": 12.377, "beta": 127.05}, "sites": [["Gd", "2e", 0, 0.1702, 0.25], ["O", "4g", 0.0528, 0.4258, 0.1406], ["O", "4g", 0.2661, 0.0666, 0.2285], ["O", "4g", 0.3242, 0.3197, 0.431], ["H", "4g", 0.0314, 0.451, 0.8903], ["H", "4g", 0.1935, 0.4709, 0.177], ["H", "4g", 0.2481, 0.0969, 0.1444], ["H", "4g", 0.3287, 0.0669, 0.7543], ["H", "4g", 0.3621, 0.3458, 0.521], ["H", "4g", 0.4512, 0.2657, 0.4483], ["Br", "2f", 0.5, 0.6321, 0.25], ["Br", "4g", 0.2082, 0.1575, 0.9495]], "relaxed_in": "r²SCAN+rVV10", "starting_structure": "a guess, made by putting other elements into another crystal's structure, and relaxing or resizing it with learned potentials"}, "ground_state": {"method": "r²SCAN+rVV10", "program": "our DFT code", "energy_above_hull_meV_per_atom": 0, "magnetic_order": "ferromagnetic", "kind_of_order_is_decided_in_this_method": false}, "notes_on_the_results": {"notes": ["The remaining notes are on the crystal's structure and ground state.", "The magnetic order is undecided, since the lowest states are too close to rank with confidence."]}, "run_times": {"this_property": ["Our DFT code, r²SCAN+rVV10 single point with density of states (44 atoms, 36 k-points, 378-point k-mesh for the density of states, spin-polarised): 3.2 min on 16 vCPUs (Intel Xeon)."]}}